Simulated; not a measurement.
{"property": "how strain changes a point defect's energies", "host": "germanium", "formula": "Ge", "defect": "Bi on a site of Ge paired with P on a site of Ge", "symbol": "Bi_Ge–P_Ge", "method": "Plane-wave PAW DFT, in a supercell of 256 sites with one k-point away from Γ, Gaussian smearing of 0.01 eV and no symmetry, at 0 K and without vibrations, dispersion or spin–orbit coupling. Each charge starts from its own lowest site, structure and spin, which a search of many sites, rebonded shapes and random moves had found in r²SCAN and HSE06, without strain and with an older build. HSE06 relaxed the atoms to 0.005 eV/Å without strain, and to 0.01 at each strain of the series. DD-r²SCAN and r²SCAN each moved the atoms again, without strain. Each method has its own lattice and elastic constants, and its cutoff's middle is 390 eV in HSE06, 450 eV in DD-r²SCAN and 450 eV in r²SCAN. DD-r²SCAN is a dielectric-dependent global hybrid on r²SCAN, whose 5.8% of exact exchange is the inverse of r²SCAN's optical permittivity. Each relaxed cell was searched for lower electronic states. A strained one starts from the unstrained structure and magnetic order, so another form may come lower under strain. Dipoles come from the stress less the perfect supercell's, averaged over the defect's own symmetry. Charged formation energies have Kumagai and Oba's correction, with r²SCAN's static permittivity and its slope in the strain. Their dipoles take the band edge's own slope, in place of the program's estimated offset.", "known_error": "Against measurements, and as a share of their mean size, HSE06 missed the volumes of 12 dopants in Si, Ge, GaAs and diamond by 20% on average, the pressure shifts of 16 levels in Si, Ge, GaAs and InP by 19%, and the traceless dipoles of 6 defects in Si and diamond by 26%, with every clear sign right. Most of those levels' shifts are largely the band's own. No other host was checked, and so no oxide or nitride.", "definitions": "Strain and stress are positive in tension. The conventional cell's a lies along x and its b in the plane of x and y, and tensors are listed as xx, yy, zz, yz, xz and xy. The elastic dipole is minus the formation energy's slope in the strain, with the atoms' chemical potentials fixed. The relaxation volume is that energy's slope in the pressure, where 1 Å³ is 6.24 meV/GPa. It's the crystal's change of volume at a fixed number of sites. An atom's listed neighbours are only its nearest, and may leave out bonds that are over about a tenth longer. A charged defect's values depend on where its electrons go, and have the Fermi level tied to the valence band's top unless they name the conduction band. Where a strain splits either edge, dipoles and slopes take its mean, while the series takes the highest valence state and the lowest conduction one. Germanium's gap and conduction edge are taken at L, as in the real crystal, though a method can put Γ lower. Under biaxial strain the crystal is a film on the named plane with a free face, and under uniaxial stress a bar along the named direction with free sides, both by linear elasticity. Slopes are for the printed orientation under each equivalent plane or direction. The series takes at each sign the one that lowers the energy most, as if the defect could turn. Each charge is oriented and turned by itself, so the difference of two charges' printed slopes needn't be a level's.", "notes": ["In this host relaxation volumes, and the slopes that follow from them, depend on the supercell's size. In r²SCAN a larger supercell changed 9 of 13 tested states' relaxation volumes in this host by 12 to 36%.", "At the charge +2: In the search this pair lay above its separated parts at every Fermi level, so it isn't bound, and would last only while they can't move."], "host_crystal": {"space_group": "Fd-3m", "a_b_c_Å": {"HSE06": [5.686, 5.686, 5.686], "DD-r²SCAN": [5.667, 5.667, 5.667], "r²SCAN": [5.676, 5.676, 5.676]}, "volume_per_atom_Å3": {"HSE06": 22.98, "DD-r²SCAN": 22.75, "r²SCAN": 22.86}, "bulk_modulus_GPa": {"HSE06": 72, "DD-r²SCAN": 74, "r²SCAN": 72}, "elastic_constants_in_HSE06_GPa": {"C11": 128, "C12": 44, "C44": 68}, "band_gap_eV": {"HSE06": 0.74, "DD-r²SCAN": 0.67, "r²SCAN": 0.43}, "gap_under_pressure_meV_per_GPa": {"HSE06": 50.6, "DD-r²SCAN": 48.3, "r²SCAN": 46.5}, "dipole_to_add_per_unit_charge_for_the_conduction_band_in_HSE06_eV": [3.7, 3.7, 3.7, 0.0, 0.0, 0.0]}, "states": [{"charge": 2, "net_spin_μB": 0, "structure_in_HSE06": {"point_group_within_0.04_Å": "3m", "in_words": "One P has 3 Ge at 2.42 Å and 1 Bi at 2.65 Å, and lies 0.17 Å from a site of Ge, which in the perfect crystal has 4 neighbours at a mean 2.46 Å. One Bi has 1 P at 2.65 Å and 3 Ge at 2.72 Å, and lies on a site of Ge, which in the perfect crystal has 4 neighbours at a mean 2.46 Å.", "nearest_atoms_Å": ["P -0.77 0.77 -0.77", "Bi 0.77 -0.77 0.77", "Ge -2.11 2.11 0.74", "Ge -2.11 -0.74 -2.11", "Ge 0.74 2.11 -2.11", "Ge 2.32 -2.32 -0.84", "Ge -0.84 -2.32 2.32", "Ge 2.32 0.83 2.32"]}, "Bader_charges_and_volumes_in_HSE06": "P -0.67 e and 25.2 Å³; Bi +0.19 e and 32.1 Å³", "elastic_dipole_eV": {"HSE06": [6.8, 6.8, 6.8, 0.0, 0.0, 0.0], "DD-r²SCAN": [7.4, 7.4, 7.4, 0.0, 0.0, 0.0], "r²SCAN": [7.5, 7.5, 7.5, 0.0, 0.0, 0.0]}, "relaxation_volume_Å3": {"HSE06": 15.1, "DD-r²SCAN": 16.1, "r²SCAN": 16.7}, "relaxation_volume_with_the_Fermi_level_at_the_conduction_band_Å3": {"HSE06": 31.3, "DD-r²SCAN": 31.6, "r²SCAN": 31.6}, "slopes_of_the_formation_energy": {"meV_per_%_of_biaxial_strain": {"(0 0 1), (0 1 0), (1 0 0)": {"HSE06": -89, "DD-r²SCAN": -97, "r²SCAN": -98}}, "meV_per_%_of_strain_under_uniaxial_stress": {"[1 1 0], [1 -1 0], [1 0 -1], [0 1 1], [1 0 1], [0 1 -1]": {"HSE06": -43, "DD-r²SCAN": -48, "r²SCAN": -48}}}}, {"charge": 0, "net_spin_μB": 0, "structure_in_HSE06": {"point_group_within_0.04_Å": "3m", "in_words": "One P lies between the sites, with 3 Ge at 2.36 Å. One Bi has 3 Ge at 2.71 Å, and lies 0.37 Å from a site of Ge, which in the perfect crystal has 4 neighbours at a mean 2.46 Å. A site of Ge, which in the perfect crystal has 4 neighbours at a mean 2.46 Å, is empty, with 1 Bi at 2.09 Å and 3 Ge at 2.50 Å from its middle.", "nearest_atoms_Å": ["P -0.87 -0.87 0.87", "Bi 1.04 1.04 -1.04", "Ge -1.63 -1.63 -1.23", "Ge 1.23 -1.63 1.63", "Ge -1.63 1.23 1.63", "Ge 2.75 -0.18 -2.75", "Ge -0.18 2.75 -2.75", "Ge 2.75 2.75 0.18"]}, "Bader_charges_and_volumes_in_HSE06": "P -0.70 e and 23.4 Å³; Bi +0.17 e and 33.3 Å³", "elastic_dipole_eV": {"HSE06": [5.0, 5.0, 5.0, -2.4, -2.4, 2.4], "DD-r²SCAN": [5.8, 5.8, 5.8, -2.4, -2.4, 2.4], "r²SCAN": [5.8, 5.8, 5.8, -2.3, -2.3, 2.3]}, "relaxation_volume_Å3": {"HSE06": 11.1, "DD-r²SCAN": 12.5, "r²SCAN": 12.8}, "slopes_of_the_formation_energy": {"meV_per_%_of_biaxial_strain": {"(0 0 1), (0 1 0), (1 0 0)": {"HSE06": -65, "DD-r²SCAN": -75, "r²SCAN": -75}}, "meV_per_%_of_strain_under_uniaxial_stress": {"[1 1 0], [1 0 -1], [0 1 -1]": {"HSE06": -56, "DD-r²SCAN": -62, "r²SCAN": -60}, "[1 -1 0], [0 1 1], [1 0 1]": {"HSE06": -8, "DD-r²SCAN": -12, "r²SCAN": -13}}}}], "levels": [{"transition": "(+2/0)", "above_the_valence_band_eV": {"HSE06": 0.25, "DD-r²SCAN": 0.19, "r²SCAN": 0.07}, "growth_of_its_distance_from_the_valence_band_meV_per_GPa": {"HSE06": -12, "DD-r²SCAN": -11, "r²SCAN": -12}, "growth_of_its_distance_from_the_conduction_band_meV_per_GPa": {"HSE06": 63, "DD-r²SCAN": 60, "r²SCAN": 59}}], "agreement_of_the_methods": "Each of the defect's volumes and slopes has 3 methods. Of the 10 that aren't close to zero, they agree on every sign, and their range is a median 9% of the largest size. They agree on the order of the charges' volumes.", "series_in_HSE06": {"hydrostatic_pressure": {"volume_change_%": [-1.5, 0.0, 1.5], "pressure_GPa": [1.13, 0.0, -1.04], "band_gap_eV": [0.796, 0.74, 0.686], "charge_+2": {"change_in_formation_energy_meV": [102, 0, -98], "the_same_at_the_conduction_band_meV": [213, 0, -207], "mean_distance_from_P_to_its_3_nearest_Ge_Å": [2.409, 2.422, 2.434], "mean_distance_from_Bi_to_its_1_nearest_P_Å": [2.639, 2.651, 2.662]}, "charge_0": {"change_in_formation_energy_meV": [75, 0, -76], "mean_distance_from_P_to_its_3_nearest_Ge_Å": [2.35, 2.359, 2.368], "mean_distance_from_Bi_to_its_3_nearest_Ge_Å": [2.7, 2.71, 2.72]}, "(+2/0)_above_the_valence_band_eV": [0.237, 0.251, 0.262]}, "biaxial_strain_on_(0 0 1)_unless_another_is_named": {"strain_%": [-2.0, -1.0, 0.0, 1.0, 2.0], "stress_GPa": [-3.05, -1.47, 0.0, 1.36, 2.62], "volume_change_per_unit_strain": 1.3, "band_gap_eV": [0.715, 0.735, 0.74, 0.598, 0.45], "rise_of_the_valence_top_beyond_its_mean_slope_meV": [101, 48, 0, 91, 179], "what_spin–orbit_coupling_would_add_to_that_rise_meV": [1, 0, 0, -35, -54], "charge_+2": {"change_in_formation_energy_meV": [372, 182, 0, 93, 178], "the_same_at_the_conduction_band_meV": [321, 172, 0, -192, -403], "mean_distance_from_P_to_its_3_nearest_Ge_Å": [2.399, 2.41, 2.422, 2.433, 2.444], "mean_distance_from_Bi_to_its_1_nearest_P_Å": [2.632, 2.641, 2.651, 2.66, 2.67]}, "charge_0": {"change_in_formation_energy_meV": [109, 60, 0, -70, -150], "mean_distance_from_P_to_its_3_nearest_Ge_Å": [2.344, 2.352, 2.359, 2.367, 2.375], "mean_distance_from_Bi_to_its_3_nearest_Ge_Å": [2.693, 2.702, 2.71, 2.719, 2.728]}, "(+2/0)_above_the_valence_band_eV": [0.119, 0.19, 0.251, 0.169, 0.087]}, "uniaxial_stress_along_[1 1 0]_unless_another_is_named": {"strain_%": [-1.0, 0.0, 1.0], "stress_GPa": [-1.42, 0.0, 1.35], "volume_change_per_unit_strain": 0.64, "band_gap_eV": [0.639, 0.74, 0.616], "rise_of_the_valence_top_beyond_its_mean_slope_meV": [68, 0, 44], "what_spin–orbit_coupling_would_add_to_that_rise_meV": [-27, 0, -12], "charge_+2": {"change_in_formation_energy_meV": [178, 0, 44], "the_same_at_the_conduction_band_meV": [-25, 0, -205], "mean_distance_from_P_to_its_3_nearest_Ge_Å": [2.414, 2.422, 2.429], "mean_distance_from_Bi_to_its_1_nearest_P_Å": [2.65, 2.651, 2.651]}, "charge_0": {"direction": ["[1 -1 0]", null, "[1 1 0]"], "change_in_formation_energy_meV": [4, 0, -60], "mean_distance_from_P_to_its_3_nearest_Ge_Å": [2.353, 2.359, 2.36], "mean_distance_from_Bi_to_its_3_nearest_Ge_Å": [2.705, 2.71, 2.713]}, "(+2/0)_above_the_valence_band_eV": [0.164, 0.251, 0.199]}}, "run_times": ["HSE06 relaxation and search for lower states of the perfect supercell, in the DFT code (256 atoms): 84 s on one H200.", "HSE06 relaxation and search for lower states, in the DFT code, 2 runs (256 atoms): 91 s each on one H100.", "HSE06 relaxations and searches for lower states under strain of the perfect supercell, in the DFT code, 4 runs (256 atoms): 146 to 266 s each on one H200.", "HSE06 relaxations and searches for lower states under strain, in the DFT code, 2 runs (256 atoms): 664 to 724 s each on one H100.", "DD-r²SCAN relaxation and search for lower states of the perfect supercell, in the DFT code (256 atoms): 108 s on one H200.", "DD-r²SCAN relaxation and search for lower states, in the DFT code, 2 runs (256 atoms): 105 to 126 s each on one H100.", "r²SCAN relaxation and search for lower states of the perfect supercell, in the DFT code (256 atoms): 252 s on 32 vCPUs (AMD EPYC).", "r²SCAN relaxation and search for lower states, in the DFT code, 2 runs (256 atoms): 509 to 562 s each on 32 vCPUs (AMD EPYC 9755)."]}